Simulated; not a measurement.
{"material": "P-4m2 HgCdTe₂(001) [zincblende (100)] on Pnma CaSc₂O₄(001)", "family": "junctions of semiconductors and insulators", "design": {"substrate": "CaSc2O4", "film": "HgCdTe2", "fit": 1}, "method": "One abrupt interface between two stoichiometric slabs in vacuum, at 0 K, with the film strained to the substrate. Indices are on the axes of each space group's standard setting. Each crystal was relaxed beforehand in r²SCAN+rVV10 in VASP. The learned potential PET-MAD ranked its faces and endings, and with D3 chose the arrangement, and but for magnetic metals and some other magnets set the film's thinning and inner displacements and each slab's far face, which DFT holds as they are. r²SCAN+rVV10 in our DFT code (PAW, 480 eV, dipole correction) relaxed up to 6 Å on each side of the interface, and the same atoms of each slab alone, for up to three pairs of endings. The values are those of the pair with the highest work of separation less the cost of its two cuts, which is the potential's less what the bare slabs gain in DFT. Band edges are those of the unstrained bulk crystals in HSE06, plus any spin–orbit shift from r²SCAN in VASP, lined up by the atoms' potentials in each slab's middle, and followed to the interface along any field there.", "check_against_measurements": {"summary": "The valence offsets were compared with published measurements on 103 pairs, whatever face was measured, and the conduction offsets on 40, many of them derived from measured gaps. They were 0.91 and 0.93 eV off (root mean square). Half of the valence offsets were within 0.38 eV, but 19 missed by over 1 eV, and the worst by 3.9 eV. Sorted afterwards, those with a face that is said to be made neutral by a partly filled plane, or with a warning of a field, did no better than predicting no change, and those with a gap of over 6 eV were about 1.2 eV off. The work and the dipole are unchecked. About a fifth of the library was added after this comparison: most of its magnets, ordered alloys and semimetals, every crystal of over 24 atoms, and those with Pr, Nd or a noble gas.", "properties": {"valence offset": {"bar": "missed, with a mean error in a change of 0.92 eV, against a bar of 0.35 and 1.76 for predicting no change", "least_change_taken_as_resolved": "0.95 eV"}, "conduction offset": {"bar": "missed, with a mean error in a change of 0.70 eV, against a bar of 0.35 and 1.42 for predicting no change", "least_change_taken_as_resolved": "0.95 eV"}}}, "warnings": ["Spin–orbit coupling may close or invert HgCdTe₂'s gap, which these edges don't allow for, so they may be out by a few tenths of an eV.", "Under this face, HgCdTe₂'s ordered cell has planes with unlike shares of Hg and Cd, where a random alloy's are alike. So its bare levels and the values belong to this ordering and ending, and needn't be the alloy's.", "Only those faces of CaSc₂O₄ that have small cells were tried, so it may have one of lower energy.", "HgCdTe₂ is a small ordered cell, which stands for a crystal whose mixed atoms are usually disordered. Its gap and band edges may differ from a random one's by a few tenths of an eV.", "Nothing tests how far the two crystals would react in time, or whether this interface could be grown. Other faces, endings or oxygen contents can give very different values."], "caution": "Some of these results are doubtful; see the notes after them.", "substrate": {"formula": "CaSc2O4", "space_group": "Pnma", "lattice_lengths_A": [9.422, 3.139, 11.103], "face": "(001)", "cells_in_the_ending": 1, "outer_planes_before_relaxing": "O, CaO at 0.6 Å, Sc₂ at 1.2 Å, O at 1.6 Å", "on_the_relaxed_bare_face": "each element's outermost atom lies at a depth of 0.0 Å for O, 0.8 Å for Ca and 0.9 Å for Sc", "hse06_gap_eV": 5.2, "r2scan_rvv10_gap_without_spin_orbit_coupling_eV": 3.99, "spin_orbit_coupling_included": false, "bare_ionisation_energy_eV": 6.77, "bare_electron_affinity_eV": 1.58}, "film": {"formula": "HgCdTe2", "space_group": "P-4m2", "lattice_lengths_A": [4.609, 4.609, 6.555], "face": "(001)", "cells_in_the_ending": 2, "outer_planes_before_relaxing": "Hg, Te₂ at 1.6 Å", "on_the_relaxed_bare_face": "each element's outermost atom lies at a depth of 0.0 Å for Hg, 0.1 Å for Te and 1.8 Å for Cd", "note": "The lattice lengths are the unstrained crystal's, and the bare levels the strained film's.", "hse06_gap_eV": 0.43, "r2scan_rvv10_gap_without_spin_orbit_coupling_eV": 0.29, "spin_orbit_coupling_included": true, "bare_ionisation_energy_eV": 5.11, "bare_electron_affinity_eV": 4.68}, "fit": "4 cells of HgCdTe₂(001) on 3 of CaSc₂O₄(001), with [100] along [010], in 88.7 Å² and 232 atoms; the film is strained by +2.2% and +2.2% in the plane and −3.2% along its normal", "values": {"valence_offset_eV": 2.02, "conduction_offset_eV": -2.75, "work_of_separation_J_per_m2": 0.5, "shortest_distance_across_A": 2.49, "interface_dipole_eV": 0.36, "alignment": "straddling (type I), with the lower conduction edge in HgCdTe₂ and the higher valence edge in HgCdTe₂"}, "standard_errors": {}, "definitions": {"valence_offset_eV": "The film's valence edge less the substrate's.", "conduction_offset_eV": "The film's conduction edge less the substrate's.", "work_of_separation_J_per_m2": "The energy to part the interface into two relaxed slabs, with the film still strained.", "shortest_distance_across_A": "The shortest distance between an atom of the substrate and one of the film.", "interface_dipole_eV": "How far joining raises the film's levels against the substrate's, from where a common vacuum level puts them."}, "search": ["the learned potential PET-MAD, with D3's dispersion, relaxed 32 placings, and has a work of separation of 0.55 J/m² for this one", "CaSc₂O₄ ends, before relaxing and in one cell of its face, in O, CaO at 0.6 Å, Sc₂ at 1.2 Å, O at 1.6 Å", "HgCdTe₂(001) is made neutral by a partly filled outer plane, and ends, before relaxing and in 2 cells of its face, in Hg, Te₂ at 1.6 Å", "HgCdTe₂'s indices are on its ordered cell's axes, and its (001) is the (100) face of its parent zincblende"], "other_endings": [], "bonding": "shortest distance across 2.49 Å (Hg–O, the film's atom first); contacts within 1.17 times their covalent radii and 0.7 Å of both atoms' shortest: Hg–Sc 1.1 per nm² at 3.16 Å, Te–Ca 3.4 per nm² at 3.27–3.54 Å", "structure": {"cell_A": [[9.418, 0.0, 0.0], [0.0, 9.422, 0.0], [0.0, 0.0, 60.48]], "symbols": "O O Ca Sc Sc O O O O Sc Sc Ca O O O O Ca Sc Sc O O O O Sc Sc Ca O O O O Ca Sc Sc O O O O Sc Sc Ca O O O O Ca Sc Sc O O O O Sc Sc Ca O O O O Ca Sc Sc O O O O Sc Sc Ca O O O O Ca Sc Sc O O O O Sc Sc Ca O O O O Ca Sc Sc O O O O Sc Sc Ca O O O O Ca Sc Sc O O O O Sc Sc Ca O O O O Ca Sc Sc O O O O Sc Sc Ca O O O O Ca Sc Sc O O O O Sc Sc Ca O O O O Ca Sc Sc O O O O Sc Sc Ca O O O O Ca Sc Sc O O O O Sc Sc Ca O O Hg Te Te Cd Cd Te Te Hg Hg Te Te Cd Cd Te Te Hg Hg Te Te Cd Cd Te Te Hg Hg Te Te Cd Cd Te Te Hg Hg Te Te Cd Cd Te Te Hg Hg Te Te Cd Cd Te Te Hg Hg Te Te Cd Cd Te Te Hg Hg Te Te Cd Cd Te Te Hg", "substrate_atoms": 168, "positions_from_the_learned_potential_A": [[2.36, 0.22, 7.23], [0.79, 6.76, 7.81], [2.36, 2.31, 7.99], [2.36, 5.64, 8.29], [0.79, 8.82, 8.14], [0.79, 4.05, 8.34], [0.79, 1.34, 9.33], [2.36, 8.34, 9.76], [2.36, 5.46, 10.28], [2.36, 0.75, 10.68], [0.79, 4.04, 10.69], [0.78, 7.19, 11.07], [2.36, 2.82, 11.37], [0.79, 0.24, 11.89], [0.78, 4.91, 12.58], [2.35, 7.46, 13.06], [0.78, 2.41, 13.28], [0.78, 8.75, 13.73], [2.35, 5.46, 13.79], [2.35, 0.75, 14.14], [2.35, 3.54, 14.72], [0.78, 5.88, 15.24], [0.78, 8.67, 15.82], [0.78, 3.96, 16.17], [2.35, 0.67, 16.22], [2.35, 7.01, 16.68], [0.78, 1.96, 16.9], [2.35, 4.51, 17.38], [2.35, 9.23, 18.13], [0.78, 6.67, 18.62], [2.35, 2.3, 18.83], [2.35, 5.38, 19.29], [0.78, 8.67, 19.34], [0.78, 3.96, 19.69], [0.78, 1.17, 20.27], [2.35, 8.25, 20.79], [2.35, 5.47, 21.38], [2.35, 0.75, 21.72], [0.78, 4.04, 21.78], [0.78, 7.12, 22.23], [2.35, 2.75, 22.45], [0.78, 0.2, 22.93], [0.79, 4.96, 23.62], [2.35, 7.51, 24.15], [0.78, 2.45, 24.42], [0.78, 8.74, 24.84], [2.35, 5.46, 24.84], [2.35, 0.73, 25.23], [2.35, 3.61, 25.73], [0.77, 6.01, 26.21], [0.78, 8.72, 27.13], [0.79, 4.06, 27.32], [2.35, 0.87, 27.23], [2.36, 6.97, 27.59], [0.78, 2.01, 27.66], [2.36, 4.82, 28.25], [5.5, 0.22, 7.23], [3.93, 6.76, 7.81], [5.5, 2.31, 7.99], [5.5, 5.64, 8.29], [3.93, 8.82, 8.14], [3.93, 4.05, 8.34], [3.93, 1.34, 9.33], [5.49, 8.34, 9.76], [5.5, 5.46, 10.28], [5.5, 0.75, 10.68], [3.93, 4.04, 10.69], [3.92, 7.19, 11.07], [5.49, 2.82, 11.37], [3.93, 0.24, 11.89], [3.92, 4.91, 12.58], [5.49, 7.46, 13.06], [3.92, 2.41, 13.28], [3.92, 8.75, 13.73], [5.49, 5.46, 13.79], [5.49, 0.75, 14.14], [5.49, 3.54, 14.72], [3.92, 5.88, 15.24], [3.92, 8.67, 15.82], [3.92, 3.96, 16.17], [5.49, 0.67, 16.22], [5.49, 7.01, 16.68], [3.92, 1.96, 16.9], [5.49, 4.51, 17.38], [5.49, 9.23, 18.13], [3.92, 6.67, 18.62], [5.49, 2.3, 18.83], [5.49, 5.38, 19.29], [3.92, 8.67, 19.34], [3.92, 3.96, 19.69], [3.92, 1.17, 20.27], [5.49, 8.25, 20.79], [5.49, 5.47, 21.38], [5.49, 0.75, 21.72], [3.92, 4.04, 21.78], [3.92, 7.12, 22.23], [5.49, 2.75, 22.45], [3.92, 0.2, 22.93], [3.92, 4.96, 23.62], [5.49, 7.51, 24.14], [3.92, 2.45, 24.42], [3.92, 8.74, 24.84], [5.49, 5.48, 24.82], [5.48, 0.73, 25.22], [5.49, 3.63, 25.71], [3.94, 6.01, 26.21], [3.93, 8.72, 27.12], [3.93, 4.06, 27.32], [5.5, 0.85, 27.21], [5.5, 6.98, 27.64], [3.93, 2.01, 27.65], [5.53, 4.8, 28.31], [8.64, 0.22, 7.23], [7.06, 6.76, 7.81], [8.64, 2.31, 7.99], [8.63, 5.64, 8.29], [7.07, 8.82, 8.14], [7.07, 4.05, 8.34], [7.07, 1.34, 9.33], [8.63, 8.34, 9.76], [8.63, 5.46, 10.28], [8.63, 0.75, 10.68], [7.07, 4.04, 10.69], [7.06, 7.19, 11.07], [8.63, 2.82, 11.37], [7.07, 0.24, 11.89], [7.06, 4.91, 12.58], [8.63, 7.46, 13.06], [7.06, 2.41, 13.28], [7.06, 8.75, 13.73], [8.63, 5.46, 13.79], [8.63, 0.75, 14.14], [8.63, 3.54, 14.72], [7.06, 5.88, 15.24], [7.06, 8.67, 15.82], [7.06, 3.96, 16.17], [8.63, 0.67, 16.22], [8.63, 7.01, 16.68], [7.06, 1.96, 16.9], [8.63, 4.51, 17.38], [8.63, 9.23, 18.13], [7.06, 6.67, 18.62], [8.63, 2.3, 18.83], [8.63, 5.38, 19.29], [7.06, 8.67, 19.34], [7.06, 3.96, 19.69], [7.06, 1.17, 20.27], [8.63, 8.25, 20.79], [8.63, 5.47, 21.38], [8.63, 0.75, 21.72], [7.06, 4.04, 21.78], [7.06, 7.12, 22.23], [8.63, 2.75, 22.45], [7.06, 0.2, 22.93], [7.06, 4.97, 23.61], [8.63, 7.51, 24.14], [7.06, 2.44, 24.41], [7.07, 8.73, 24.84], [8.64, 5.48, 24.82], [8.64, 0.73, 25.22], [8.63, 3.63, 25.71], [7.06, 6.01, 26.2], [7.06, 8.73, 27.07], [7.06, 4.05, 27.21], [8.63, 0.86, 27.22], [8.63, 6.98, 27.63], [7.06, 2.03, 27.54], [8.61, 4.8, 28.3], [2.4, 4.87, 53.25], [5.03, 4.86, 53.15], [9.18, 4.86, 53.16], [0.03, 2.51, 51.5], [4.74, 2.51, 51.5], [7.1, 2.5, 49.92], [7.1, 7.23, 49.92], [2.39, 4.86, 48.32], [7.1, 4.86, 48.32], [4.75, 4.86, 46.72], [0.04, 4.86, 46.72], [0.04, 2.51, 45.14], [4.75, 2.51, 45.14], [7.1, 2.51, 43.57], [7.1, 7.22, 43.57], [2.39, 4.86, 41.97], [7.1, 4.86, 41.97], [4.75, 4.86, 40.38], [0.04, 4.86, 40.38], [0.04, 2.51, 38.8], [4.75, 2.51, 38.8], [7.1, 2.51, 37.22], [7.1, 7.22, 37.22], [2.39, 4.86, 35.63], [7.1, 4.86, 35.63], [4.76, 4.88, 34.03], [0.02, 4.88, 34.03], [0.0, 2.53, 32.47], [4.78, 2.53, 32.46], [7.1, 2.08, 30.9], [7.1, 7.41, 30.68], [7.09, 4.7, 30.34], [7.11, 0.15, 53.25], [0.32, 0.15, 53.15], [4.47, 0.15, 53.16], [4.74, 7.22, 51.5], [0.03, 7.22, 51.5], [2.39, 7.21, 49.92], [2.39, 2.52, 49.92], [7.1, 0.15, 48.32], [2.39, 0.15, 48.32], [0.04, 0.15, 46.72], [4.75, 0.15, 46.72], [4.75, 7.22, 45.14], [0.04, 7.22, 45.14], [2.39, 7.22, 43.57], [2.39, 2.51, 43.57], [7.1, 0.15, 41.97], [2.39, 0.15, 41.97], [0.04, 0.15, 40.38], [4.75, 0.15, 40.38], [4.75, 7.22, 38.8], [0.04, 7.22, 38.8], [2.39, 7.22, 37.22], [2.39, 2.51, 37.22], [7.1, 0.15, 35.63], [2.39, 0.15, 35.63], [0.05, 0.14, 34.03], [4.73, 0.14, 34.03], [4.82, 7.22, 32.46], [9.39, 7.21, 32.45], [2.4, 7.06, 30.79], [2.39, 2.89, 30.88], [2.39, 0.28, 30.87]], "relaxed_positions_A": [[2.36, 0.22, 7.23], [0.79, 6.76, 7.81], [2.36, 2.31, 7.99], [2.36, 5.64, 8.29], [0.79, 8.82, 8.14], [0.79, 4.05, 8.34], [0.79, 1.34, 9.33], [2.36, 8.34, 9.76], [2.36, 5.46, 10.28], [2.36, 0.75, 10.68], [0.79, 4.04, 10.69], [0.78, 7.19, 11.07], [2.36, 2.82, 11.37], [0.79, 0.24, 11.89], [0.78, 4.91, 12.58], [2.35, 7.46, 13.06], [0.78, 2.41, 13.28], [0.78, 8.75, 13.73], [2.35, 5.46, 13.79], [2.35, 0.75, 14.14], [2.35, 3.54, 14.72], [0.78, 5.88, 15.24], [0.78, 8.67, 15.82], [0.78, 3.96, 16.17], [2.35, 0.67, 16.22], [2.35, 7.01, 16.68], [0.78, 1.96, 16.9], [2.35, 4.51, 17.38], [2.35, 9.23, 18.13], [0.78, 6.67, 18.62], [2.35, 2.3, 18.83], [2.35, 5.38, 19.29], [0.78, 8.67, 19.34], [0.78, 3.96, 19.69], [0.78, 1.17, 20.27], [2.35, 8.25, 20.79], [2.35, 5.47, 21.38], [2.35, 0.75, 21.72], [0.78, 4.04, 21.78], [0.78, 7.12, 22.23], [2.35, 2.75, 22.45], [0.78, 0.2, 22.93], [0.79, 4.96, 23.63], [2.36, 7.51, 24.18], [0.79, 2.46, 24.41], [0.79, 8.75, 24.83], [2.36, 5.45, 24.84], [2.35, 0.74, 25.23], [2.36, 3.6, 25.75], [0.77, 5.99, 26.22], [0.78, 8.72, 27.12], [0.79, 4.05, 27.33], [2.36, 0.86, 27.23], [2.36, 6.97, 27.57], [0.78, 2.01, 27.67], [2.36, 4.83, 28.26], [5.5, 0.22, 7.23], [3.93, 6.76, 7.81], [5.5, 2.31, 7.99], [5.5, 5.64, 8.29], [3.93, 8.82, 8.14], [3.93, 4.05, 8.34], [3.93, 1.34, 9.33], [5.49, 8.34, 9.76], [5.5, 5.46, 10.28], [5.5, 0.75, 10.68], [3.93, 4.04, 10.69], [3.92, 7.19, 11.07], [5.49, 2.82, 11.37], [3.93, 0.24, 11.89], [3.92, 4.91, 12.58], [5.49, 7.46, 13.06], [3.92, 2.41, 13.28], [3.92, 8.75, 13.73], [5.49, 5.46, 13.79], [5.49, 0.75, 14.14], [5.49, 3.54, 14.72], [3.92, 5.88, 15.24], [3.92, 8.67, 15.82], [3.92, 3.96, 16.17], [5.49, 0.67, 16.22], [5.49, 7.01, 16.68], [3.92, 1.96, 16.9], [5.49, 4.51, 17.38], [5.49, 9.23, 18.13], [3.92, 6.67, 18.62], [5.49, 2.3, 18.83], [5.49, 5.38, 19.29], [3.92, 8.67, 19.34], [3.92, 3.96, 19.69], [3.92, 1.17, 20.27], [5.49, 8.25, 20.79], [5.49, 5.47, 21.38], [5.49, 0.75, 21.72], [3.92, 4.04, 21.78], [3.92, 7.12, 22.23], [5.49, 2.75, 22.45], [3.92, 0.2, 22.93], [3.92, 4.96, 23.63], [5.49, 7.51, 24.15], [3.92, 2.46, 24.41], [3.92, 8.75, 24.83], [5.49, 5.47, 24.82], [5.48, 0.75, 25.22], [5.5, 3.62, 25.73], [3.94, 5.99, 26.23], [3.93, 8.72, 27.12], [3.92, 4.05, 27.33], [5.5, 0.85, 27.22], [5.51, 6.97, 27.62], [3.93, 2.01, 27.67], [5.54, 4.81, 28.33], [8.64, 0.22, 7.23], [7.06, 6.76, 7.81], [8.64, 2.31, 7.99], [8.63, 5.64, 8.29], [7.07, 8.82, 8.14], [7.07, 4.05, 8.34], [7.07, 1.34, 9.33], [8.63, 8.34, 9.76], [8.63, 5.46, 10.28], [8.63, 0.75, 10.68], [7.07, 4.04, 10.69], [7.06, 7.19, 11.07], [8.63, 2.82, 11.37], [7.07, 0.24, 11.89], [7.06, 4.91, 12.58], [8.63, 7.46, 13.06], [7.06, 2.41, 13.28], [7.06, 8.75, 13.73], [8.63, 5.46, 13.79], [8.63, 0.75, 14.14], [8.63, 3.54, 14.72], [7.06, 5.88, 15.24], [7.06, 8.67, 15.82], [7.06, 3.96, 16.17], [8.63, 0.67, 16.22], [8.63, 7.01, 16.68], [7.06, 1.96, 16.9], [8.63, 4.51, 17.38], [8.63, 9.23, 18.13], [7.06, 6.67, 18.62], [8.63, 2.3, 18.83], [8.63, 5.38, 19.29], [7.06, 8.67, 19.34], [7.06, 3.96, 19.69], [7.06, 1.17, 20.27], [8.63, 8.25, 20.79], [8.63, 5.47, 21.38], [8.63, 0.75, 21.72], [7.06, 4.04, 21.78], [7.06, 7.12, 22.23], [8.63, 2.75, 22.45], [7.06, 0.2, 22.93], [7.06, 4.96, 23.62], [8.64, 7.51, 24.15], [7.06, 2.44, 24.4], [7.06, 8.75, 24.83], [8.64, 5.47, 24.82], [8.64, 0.75, 25.22], [8.63, 3.62, 25.73], [7.06, 6.0, 26.21], [7.06, 8.72, 27.07], [7.06, 4.03, 27.21], [8.63, 0.85, 27.22], [8.62, 6.97, 27.61], [7.06, 2.02, 27.56], [8.6, 4.81, 28.33], [2.39, 4.87, 53.29], [5.03, 4.87, 53.18], [9.17, 4.87, 53.19], [0.03, 2.52, 51.54], [4.74, 2.52, 51.53], [7.09, 2.51, 49.95], [7.09, 7.24, 49.95], [2.38, 4.87, 48.35], [7.09, 4.87, 48.35], [4.74, 4.87, 46.76], [0.03, 4.87, 46.76], [0.03, 2.52, 45.18], [4.74, 2.52, 45.18], [7.09, 2.52, 43.6], [7.09, 7.23, 43.6], [2.38, 4.87, 42.01], [7.09, 4.87, 42.01], [4.74, 4.87, 40.42], [0.03, 4.87, 40.42], [0.03, 2.52, 38.84], [4.74, 2.52, 38.84], [7.09, 2.52, 37.26], [7.09, 7.23, 37.26], [2.38, 4.87, 35.67], [7.09, 4.87, 35.67], [4.76, 4.9, 34.09], [0.01, 4.9, 34.09], [0.01, 2.55, 32.5], [4.76, 2.55, 32.5], [7.09, 2.14, 30.97], [7.09, 7.45, 30.75], [7.08, 4.74, 30.3], [7.1, 0.16, 53.29], [0.32, 0.16, 53.18], [4.46, 0.16, 53.19], [4.74, 7.23, 51.54], [0.03, 7.23, 51.53], [2.38, 7.22, 49.95], [2.38, 2.53, 49.95], [7.09, 0.16, 48.35], [2.38, 0.16, 48.35], [0.03, 0.16, 46.76], [4.74, 0.16, 46.76], [4.74, 7.23, 45.18], [0.03, 7.23, 45.18], [2.38, 7.23, 43.6], [2.38, 2.52, 43.6], [7.09, 0.16, 42.01], [2.38, 0.16, 42.01], [0.03, 0.16, 40.42], [4.74, 0.16, 40.42], [4.74, 7.23, 38.84], [0.03, 7.23, 38.84], [2.38, 7.23, 37.26], [2.38, 2.52, 37.26], [7.09, 0.16, 35.67], [2.38, 0.16, 35.67], [0.04, 0.15, 34.08], [4.73, 0.15, 34.08], [4.8, 7.22, 32.49], [9.39, 7.22, 32.48], [2.39, 7.03, 30.84], [2.38, 2.89, 30.92], [2.39, 0.26, 30.92]], "largest_force_eV_per_A": 0.048}, "notes_on_the_results": {"warnings": ["HgCdTe₂'s bare levels, and so the dipole, are those of its partly filled plane, and may be far from a real surface's. So may the line-up, where the crystals hardly bond.", "The joined cell has rearranged, moving an atom of Hg in HgCdTe₂ by 1.6 Å, and another search could end elsewhere.", "Alone, the slab of HgCdTe₂ has rearranged, moving an atom of Hg by 1.4 Å, much as in the joined cell. Its bare levels are that slab's, and the work is measured against it."]}, "run_times": ["structure search with the learned potential PET-MAD and D3 (232 atoms): 635 s on 16 vCPUs (AMD EPYC).", "r²SCAN+rVV10 potentials and edges of a bulk crystal in our DFT code, 2 runs (4 to 28 atoms): 4 to 17 s each on 16 vCPUs (AMD EPYC, Intel Xeon).", "HSE06 band edges of a bulk crystal in our DFT code (28 atoms): 17 s on 60 vCPUs (AMD EPYC).", "HSE06 band edges of a bulk crystal in our DFT code (4 atoms): 8 s on 16 vCPUs (AMD EPYC).", "r²SCAN+rVV10 relaxation of a slab in our DFT code, 3 runs (64 to 232 atoms): 103 to 1,703 s each on 16 vCPUs (AMD EPYC).", "r²SCAN+rVV10 single point of a slab in our DFT code, 3 runs (64 to 232 atoms): 45 to 477 s each on 16 vCPUs (AMD EPYC)."]}